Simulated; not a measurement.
{"formula": "Rb3OsO5", "space_group": "Cmcm", "property": "altermagnetism and spin splitting", "method": {"name": "r²SCAN", "program": "dft", "known_error": "Its classing of a given order agreed with a second analysis for all 137 antiferromagnets in our tests, so it is as sure as the calculated order and structure."}, "notes": ["These values belong to the calculated collinear order, which may well not be the real one, and another order would have others.", "The values leave out spin–orbit coupling.", "The remaining notes are on the crystal's structure and ground state.", "The magnetic orders were compared without spin–orbit coupling, which is strong on Os, and can change which is lowest.", "r²SCAN can choose the wrong magnetic order, or give one to a crystal that really has none."], "caution": "The crystal's structure or ground state is in some doubt; see the notes after the results.", "values": {"is_altermagnet": false, "largest_spin_moment_within_a_sphere_μB": 0.34}, "structure": {"cell": {"a": 9.358, "b": 8.415, "c": 8.68}, "sites": [["Rb", "4c", 0, 0.198, 0.25], ["Rb", "8e", 0.2703, 0, 0], ["Os", "4c", 0, 0.742, 0.25], ["O", "4c", 0, 0.5262, 0.25], ["O", "8f", 0, 0.1617, 0.5679], ["O", "8g", 0.2004, 0.7388, 0.25]], "relaxed_in": "r²SCAN", "starting_structure": "a guess, made by putting other elements into another crystal's structure, and relaxing or resizing it with learned potentials"}, "ground_state": {"method": "r²SCAN", "program": "dft", "energy_above_hull_meV_per_atom": 0, "magnetic_order": "antiferromagnetic"}, "notes_on_the_results": {"notes": ["In the calculated order, spins are opposed in all of the Os–Os pairs at 5.95 Å and in all at 6.14 Å. The real crystal's pattern can be another.", "It isn't an altermagnet, since a translation takes one spin's atoms to the other's, which makes the two spins' bands the same at every k-point. None of the orders that were searched is one.", "The remaining notes are on the crystal's structure and ground state.", "The ground state's band edges weren't searched for again with spin–orbit coupling, so its gap with that may be too wide.", "Without a U, the gap in r²SCAN of a compound with moments on an open d shell can be several times too narrow."]}}